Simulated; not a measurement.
{"material": "Pm-3m PbTiO₃(110) on P31c Si₃N₄(10-10)", "family": "junctions of semiconductors and insulators", "design": {"substrate": "Si3N4 P31c", "film": "PbTiO3 Pm-3m", "fit": 1}, "method": "One abrupt interface between two stoichiometric slabs in vacuum, at 0 K, with the film strained to the substrate. Indices are on the axes of each space group's standard setting. Each crystal was relaxed beforehand in r²SCAN+rVV10 in VASP. The learned potential PET-MAD ranked its faces and endings, and with D3 chose the arrangement, and but for magnetic metals and some other magnets set the film's thinning and inner displacements and each slab's far face, which DFT holds as they are. r²SCAN+rVV10 in our DFT code (PAW, 480 eV, dipole correction) relaxed up to 6 Å on each side of the interface, and the same atoms of each slab alone, for up to three pairs of endings. The values are those of the pair with the highest work of separation less the cost of its two cuts, which is the potential's less what the bare slabs gain in DFT. Band edges are those of the unstrained bulk crystals in HSE06, plus any spin–orbit shift from r²SCAN in VASP, lined up by the atoms' potentials in each slab's middle, and followed to the interface along any field there.", "check_against_measurements": {"summary": "The valence offsets were compared with published measurements on 103 pairs, whatever face was measured, and the conduction offsets on 40, many of them derived from measured gaps. They were 0.91 and 0.93 eV off (root mean square). Half of the valence offsets were within 0.38 eV, but 19 missed by over 1 eV, and the worst by 3.9 eV. Sorted afterwards, those with a face that is said to be made neutral by a partly filled plane, or with a warning of a field, did no better than predicting no change, and those with a gap of over 6 eV were about 1.2 eV off. The work and the dipole are unchecked. About a fifth of the library was added after this comparison: most of its magnets, ordered alloys and semimetals, every crystal of over 24 atoms, and those with Pr, Nd or a noble gas.", "properties": {"valence offset": {"bar": "missed, with a mean error in a change of 0.92 eV, against a bar of 0.35 and 1.76 for predicting no change", "least_change_taken_as_resolved": "0.95 eV"}, "conduction offset": {"bar": "missed, with a mean error in a change of 0.70 eV, against a bar of 0.35 and 1.42 for predicting no change", "least_change_taken_as_resolved": "0.95 eV"}}}, "warnings": ["Only those faces of Si₃N₄ that have small cells were tried, so it may have one of lower energy.", "Nothing tests how far the two crystals would react in time, or whether this interface could be grown. Other faces, endings or oxygen contents can give very different values."], "caution": "Some of these results are doubtful; see the notes after them.", "substrate": {"formula": "Si3N4", "space_group": "P31c", "lattice_lengths_A": [7.744, 7.744, 5.614], "face": "(10-10)", "cells_in_the_ending": 1, "outer_planes_before_relaxing": "N₂, Si₂N at 0.5 Å, Si at 1.1 Å, Si at 1.7 Å (the cut goes through a plane of N₄, and leaves it partly filled, with N₂)", "on_the_relaxed_bare_face": "each element's outermost atom lies at a depth of 0.0 Å for N and 0.7 Å for Si", "hse06_gap_eV": 6.14, "r2scan_rvv10_gap_without_spin_orbit_coupling_eV": 5.31, "spin_orbit_coupling_included": false, "bare_ionisation_energy_eV": 8.44, "bare_electron_affinity_eV": 2.29}, "film": {"formula": "PbTiO3", "space_group": "Pm-3m", "lattice_lengths_A": [3.93, 3.93, 3.93], "face": "(110)", "cells_in_the_ending": 1, "outer_planes_before_relaxing": "O, PbTiO at 1.4 Å, O₂ at 2.8 Å (the cut goes through a plane of O₂, and leaves it partly filled, with O)", "on_the_relaxed_bare_face": "each element's outermost atom lies at a depth of 0.0 Å for O, 1.1 Å for Pb and 1.1 Å for Ti", "note": "The lattice lengths are the unstrained crystal's, and the bare levels the strained film's.", "hse06_gap_eV": 2.71, "r2scan_rvv10_gap_without_spin_orbit_coupling_eV": 1.91, "spin_orbit_coupling_included": true, "bare_ionisation_energy_eV": 6.92, "bare_electron_affinity_eV": 4.21}, "fit": "2 cells of PbTiO₃(110) on 1 of Si₃N₄(10-10), with [1-10] along [0001], in 43.5 Å² and 154 atoms; the film is strained by +1.0% and −1.5% in the plane and +0.4% along its normal", "values": {"valence_offset_eV": -0.68, "conduction_offset_eV": -4.11, "work_of_separation_J_per_m2": 3.3, "shortest_distance_across_A": 1.64, "interface_dipole_eV": -2.2, "alignment": "staggered (type II), with the lower conduction edge in PbTiO₃ and the higher valence edge in Si₃N₄"}, "standard_errors": {}, "definitions": {"valence_offset_eV": "The film's valence edge less the substrate's.", "conduction_offset_eV": "The film's conduction edge less the substrate's.", "work_of_separation_J_per_m2": "The energy to part the interface into two relaxed slabs, with the film still strained.", "shortest_distance_across_A": "The shortest distance between an atom of the substrate and one of the film.", "interface_dipole_eV": "How far joining raises the film's levels against the substrate's, from where a common vacuum level puts them."}, "search": ["the learned potential PET-MAD, with D3's dispersion, relaxed 32 placings of 2 pairs of endings, and has a work of separation of 3.37 J/m² for this one", "Si₃N₄ ends, before relaxing and in one cell of its face, in N₂, Si₂N at 0.5 Å, Si at 1.1 Å, Si at 1.7 Å (the cut goes through a plane of N₄, and leaves it partly filled, with N₂)", "PbTiO₃ ends, before relaxing and in one cell of its face, in O, PbTiO at 1.4 Å, O₂ at 2.8 Å (the cut goes through a plane of O₂, and leaves it partly filled, with O)"], "other_endings": ["in the same DFT with Si₃N₄ ending in Si, SiN at 0.7 Å, N₄ at 1.2 Å, Si at 1.7 Å (the cut goes through a plane of Si₂, and leaves it partly filled, with Si), which ranks 0.66 J/m² behind: valence offset −0.89 eV, conduction offset −4.33 eV, dipole −2.03 eV and work of separation 2.37 J/m², with a bare ionisation energy of 8.05 eV for Si₃N₄ and O–Si nearest across (its joined cell's furthest atom, of Pb, moved 2.05 Å; less sure, for states deep in a bare slab's gap, a rearranged joined cell, a rearranged bare slab and the start of a reaction or of mixing)"], "bonding": "shortest distance across 1.64 Å (O–Si, the film's atom first); contacts within 1.17 times their covalent radii and 0.7 Å of both atoms' shortest: O–Si 6.9 per nm² at 1.64–1.68 Å, Ti–N 4.6 per nm² at 1.90–1.92 Å, Pb–N 2.3 per nm² at 2.20 Å", "structure": {"cell_A": [[5.614, 0.0, 0.0], [0.0, 7.744, 0.0], [0.0, 0.0, 53.76]], "symbols": "N N N Si Si Si Si N N N N N Si Si Si Si N N N N N Si Si Si Si N N N N N N Si Si Si Si N N N N N Si Si Si Si N N N N N Si Si Si Si N N N N N N Si Si Si Si N N N N N Si Si Si Si N N N N N Si Si Si Si N N N O Pb Ti O O O Pb Ti O O O Pb Ti O O O Pb Ti O O O Pb Ti O O O Pb Ti O O O Pb Ti O O O Pb Ti O O O Pb Ti O O O Pb Ti O O O Pb Ti O O O Pb Ti O O O Pb Ti O O O Pb Ti O O", "substrate_atoms": 84, "positions_from_the_learned_potential_A": [[2.78, 3.97, 7.59], [0.84, 6.24, 7.01], [1.52, 1.29, 7.2], [0.68, 0.01, 7.7], [1.84, 5.33, 7.9], [1.75, 2.57, 8.2], [4.16, 3.57, 8.86], [0.14, 2.8, 9.1], [3.02, 2.41, 9.4], [5.45, 0.0, 9.25], [1.54, 5.55, 9.57], [4.27, 5.07, 9.77], [5.6, 6.18, 10.02], [5.58, 1.43, 10.29], [2.8, 5.23, 10.69], [2.79, 2.24, 11.05], [1.44, 1.18, 11.26], [4.35, 1.65, 11.55], [2.49, 3.85, 11.66], [0.18, 6.54, 11.71], [2.99, 6.52, 11.8], [1.59, 7.45, 12.17], [4.45, 6.43, 12.75], [4.45, 1.63, 13.3], [2.81, 4.09, 13.32], [4.34, 4.9, 13.57], [3.02, 2.45, 13.85], [1.64, 7.74, 13.87], [4.45, 7.74, 13.87], [0.22, 2.45, 13.89], [1.53, 4.9, 14.18], [5.61, 4.09, 14.42], [1.64, 1.63, 14.45], [1.64, 6.43, 14.99], [4.45, 7.43, 15.57], [0.22, 6.5, 15.99], [3.02, 6.54, 16.01], [5.3, 3.87, 16.11], [1.53, 1.69, 16.18], [4.34, 1.16, 16.49], [5.61, 2.3, 16.76], [5.61, 5.22, 17.14], [2.81, 1.35, 17.31], [2.81, 6.17, 17.69], [1.53, 5.03, 17.96], [4.34, 5.56, 18.27], [2.49, 7.74, 18.34], [0.22, 2.66, 18.45], [3.02, 2.63, 18.47], [1.64, 3.56, 18.88], [4.45, 2.56, 19.46], [4.45, 5.5, 20.0], [2.81, 0.22, 20.03], [4.34, 1.03, 20.27], [3.02, 6.32, 20.56], [1.64, 3.87, 20.58], [4.45, 3.87, 20.58], [0.22, 6.32, 20.6], [1.53, 1.03, 20.89], [5.61, 0.22, 21.13], [1.64, 5.5, 21.16], [1.66, 2.56, 21.7], [4.45, 3.55, 22.28], [0.25, 2.64, 22.69], [3.05, 2.62, 22.7], [5.29, 0.01, 22.82], [1.51, 5.58, 22.87], [4.32, 5.04, 23.19], [5.6, 6.18, 23.47], [0.04, 1.36, 23.84], [2.78, 5.25, 23.99], [2.83, 2.27, 24.4], [1.54, 1.12, 24.69], [4.42, 1.76, 24.96], [2.42, 3.87, 24.94], [0.18, 6.49, 25.17], [2.96, 6.5, 25.18], [1.58, 7.42, 25.68], [4.39, 6.4, 26.15], [4.42, 1.63, 26.69], [2.71, 3.96, 26.61], [4.15, 4.91, 27.04], [2.98, 2.38, 27.03], [4.4, 7.73, 27.22], [1.85, 0.31, 46.75], [3.2, 6.11, 45.67], [0.51, 0.31, 45.67], [5.6, 6.12, 45.85], [4.2, 0.31, 44.35], [1.43, 0.3, 44.1], [0.39, 6.11, 42.75], [3.1, 0.31, 42.87], [2.86, 6.11, 42.83], [1.52, 0.3, 41.43], [4.33, 0.31, 41.43], [2.93, 6.11, 40.03], [0.12, 0.3, 40.03], [0.11, 6.11, 40.04], [4.33, 0.3, 38.64], [1.52, 0.31, 38.64], [0.12, 6.11, 37.25], [2.92, 0.3, 37.25], [2.92, 6.11, 37.25], [1.52, 0.3, 35.85], [4.33, 0.31, 35.85], [2.93, 6.11, 34.46], [0.12, 0.3, 34.46], [0.11, 6.11, 34.46], [4.46, 0.32, 32.98], [1.65, 0.24, 33.12], [5.59, 6.08, 31.67], [2.8, 0.28, 31.68], [3.15, 6.11, 31.62], [1.49, 0.18, 30.34], [4.32, 0.6, 30.05], [2.65, 6.16, 28.94], [5.57, 0.15, 28.72], [5.57, 6.08, 29.05], [1.49, 7.61, 27.31], [1.85, 4.18, 46.75], [3.2, 2.24, 45.67], [0.51, 4.18, 45.67], [5.6, 2.24, 45.85], [4.2, 4.18, 44.35], [1.43, 4.18, 44.1], [0.39, 2.24, 42.75], [3.1, 4.18, 42.87], [2.86, 2.24, 42.83], [1.52, 4.17, 41.43], [4.33, 4.18, 41.43], [2.93, 2.24, 40.03], [0.12, 4.17, 40.03], [0.11, 2.24, 40.04], [4.33, 4.17, 38.64], [1.52, 4.18, 38.64], [0.12, 2.24, 37.25], [2.92, 4.17, 37.25], [2.92, 2.24, 37.25], [1.52, 4.17, 35.85], [4.33, 4.18, 35.85], [2.93, 2.24, 34.46], [0.12, 4.17, 34.46], [0.11, 2.24, 34.46], [4.5, 4.17, 32.95], [1.67, 4.25, 33.17], [5.43, 2.24, 31.62], [2.77, 4.19, 31.7], [2.99, 2.24, 31.8], [1.5, 4.25, 30.42], [4.26, 3.84, 29.85], [2.42, 2.24, 29.15], [5.35, 4.28, 28.42], [5.52, 2.22, 27.81], [1.49, 4.51, 27.55]], "relaxed_positions_A": [[2.78, 3.97, 7.59], [0.84, 6.24, 7.01], [1.52, 1.29, 7.2], [0.68, 0.01, 7.7], [1.84, 5.33, 7.9], [1.75, 2.57, 8.2], [4.16, 3.57, 8.86], [0.14, 2.8, 9.1], [3.02, 2.41, 9.4], [5.45, 0.0, 9.25], [1.54, 5.55, 9.57], [4.27, 5.07, 9.77], [5.6, 6.18, 10.02], [5.58, 1.43, 10.29], [2.8, 5.23, 10.69], [2.79, 2.24, 11.05], [1.44, 1.18, 11.26], [4.35, 1.65, 11.55], [2.49, 3.85, 11.66], [0.18, 6.54, 11.71], [2.99, 6.52, 11.8], [1.59, 7.45, 12.17], [4.45, 6.43, 12.75], [4.45, 1.63, 13.3], [2.81, 4.09, 13.32], [4.34, 4.9, 13.57], [3.02, 2.45, 13.85], [1.64, 7.74, 13.87], [4.45, 7.74, 13.87], [0.22, 2.45, 13.89], [1.53, 4.9, 14.18], [5.61, 4.09, 14.42], [1.64, 1.63, 14.45], [1.64, 6.43, 14.99], [4.45, 7.43, 15.57], [0.22, 6.5, 15.99], [3.02, 6.54, 16.01], [5.3, 3.87, 16.11], [1.53, 1.69, 16.18], [4.34, 1.16, 16.49], [5.61, 2.3, 16.76], [5.61, 5.22, 17.14], [2.81, 1.35, 17.31], [2.81, 6.17, 17.69], [1.53, 5.03, 17.96], [4.34, 5.56, 18.27], [2.49, 7.74, 18.34], [0.22, 2.66, 18.45], [3.02, 2.63, 18.47], [1.64, 3.56, 18.88], [4.45, 2.56, 19.46], [4.45, 5.5, 20.0], [2.81, 0.22, 20.03], [4.34, 1.03, 20.27], [3.02, 6.32, 20.56], [1.64, 3.87, 20.58], [4.45, 3.87, 20.58], [0.22, 6.32, 20.6], [1.53, 1.03, 20.89], [5.61, 0.22, 21.13], [1.64, 5.5, 21.16], [1.66, 2.56, 21.7], [4.45, 3.55, 22.29], [0.24, 2.64, 22.7], [3.05, 2.62, 22.71], [5.3, 0.01, 22.82], [1.51, 5.58, 22.88], [4.32, 5.04, 23.2], [5.6, 6.18, 23.47], [0.04, 1.36, 23.85], [2.78, 5.25, 24.0], [2.82, 2.27, 24.41], [1.54, 1.13, 24.71], [4.41, 1.75, 24.98], [2.43, 3.88, 24.97], [0.18, 6.49, 25.18], [2.96, 6.51, 25.19], [1.58, 7.42, 25.69], [4.38, 6.41, 26.15], [4.41, 1.63, 26.71], [2.7, 3.97, 26.63], [4.14, 4.92, 27.05], [2.99, 2.39, 27.08], [4.4, 7.73, 27.24], [1.88, 0.31, 46.79], [3.23, 6.11, 45.71], [0.53, 0.3, 45.71], [5.62, 6.11, 45.89], [4.22, 0.3, 44.39], [1.46, 0.3, 44.14], [0.42, 6.11, 42.79], [3.13, 0.3, 42.91], [2.89, 6.11, 42.88], [1.55, 0.3, 41.47], [4.35, 0.31, 41.47], [2.95, 6.11, 40.07], [0.14, 0.3, 40.08], [0.14, 6.11, 40.08], [4.36, 0.3, 38.68], [1.55, 0.31, 38.68], [0.15, 6.11, 37.29], [2.95, 0.3, 37.29], [2.95, 6.11, 37.29], [1.55, 0.3, 35.89], [4.35, 0.31, 35.89], [2.95, 6.11, 34.5], [0.14, 0.3, 34.5], [0.14, 6.11, 34.5], [4.5, 0.32, 33.02], [1.68, 0.23, 33.17], [5.63, 6.08, 31.68], [2.84, 0.28, 31.74], [3.21, 6.11, 31.65], [1.52, 0.17, 30.4], [4.34, 0.6, 30.09], [2.68, 6.16, 28.98], [5.58, 0.11, 28.73], [5.55, 6.07, 29.07], [1.49, 7.61, 27.33], [1.88, 4.18, 46.79], [3.23, 2.24, 45.71], [0.53, 4.18, 45.71], [5.62, 2.24, 45.89], [4.22, 4.18, 44.39], [1.46, 4.17, 44.14], [0.42, 2.24, 42.79], [3.13, 4.18, 42.91], [2.89, 2.24, 42.88], [1.55, 4.17, 41.47], [4.35, 4.18, 41.47], [2.95, 2.24, 40.07], [0.14, 4.17, 40.08], [0.14, 2.24, 40.08], [4.36, 4.17, 38.68], [1.55, 4.18, 38.68], [0.15, 2.24, 37.29], [2.95, 4.17, 37.29], [2.95, 2.24, 37.29], [1.55, 4.17, 35.89], [4.35, 4.18, 35.89], [2.95, 2.24, 34.5], [0.14, 4.17, 34.5], [0.14, 2.24, 34.5], [4.54, 4.16, 32.99], [1.71, 4.25, 33.22], [5.46, 2.24, 31.61], [2.81, 4.18, 31.75], [3.01, 2.24, 31.82], [1.54, 4.27, 30.48], [4.3, 3.82, 29.87], [2.42, 2.24, 29.2], [5.34, 4.24, 28.39], [5.53, 2.24, 27.8], [1.48, 4.52, 27.59]], "largest_force_eV_per_A": 0.03}, "notes_on_the_results": {"warnings": ["Si₃N₄'s bare levels, and so the dipole, are those of its partly filled plane, and may be far from a real surface's. So may the line-up, where the crystals hardly bond.", "PbTiO₃'s bare levels, and so the dipole, are those of its partly filled plane, and may be far from a real surface's. So may the line-up, where the crystals hardly bond.", "Alone, the slab of Si₃N₄ has rearranged, moving an atom of N by 1.2 Å. Its bare levels are that slab's, and the work is measured against it."]}, "run_times": ["structure search with the learned potential PET-MAD and D3 (154 atoms): 714 s on 16 vCPUs (AMD EPYC).", "r²SCAN+rVV10 potentials and edges of a bulk crystal in our DFT code, 2 runs (5 to 28 atoms): 7 to 8 s each on 16 vCPUs (AMD EPYC).", "HSE06 band edges of a bulk crystal in our DFT code, 2 runs (5 to 28 atoms): 5 to 12 s each on 16 vCPUs (AMD EPYC).", "r²SCAN+rVV10 relaxation of a slab in our DFT code, 5 runs (70 to 154 atoms): 58 to 782 s each on 16 vCPUs (AMD EPYC, Intel Xeon).", "r²SCAN+rVV10 single point of a slab in our DFT code, 5 runs (70 to 154 atoms): 45 to 214 s each on 16 vCPUs (AMD EPYC, Intel Xeon)."]}